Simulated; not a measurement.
{"formula": "SrPd9Ga2", "space_group": "I4_1/amd", "property": "plasma frequency and Fermi velocity", "method": {"name": "r²SCAN", "program": "The DFT code and BoltzTraP2 26.3.1", "known_error": "In our tests on 28 metals, its plasma frequencies missed the measured ones by 13% in the median and were mostly too high, most of all in the magnets Fe and FeSn, at 1.7 and 2.6 times the measured."}, "notes": ["BoltzTraP2 interpolated the bands from 2615 irreducible k-points. The sums over the Fermi surface are at 300 K, without spin–orbit coupling. The plasma frequency is Drude's, unscreened. All electrons are taken to have one mean free path λ, which isn't calculated. Correlations that make electrons heavier are left out."], "values": {"plasma_frequency_eV": 3.86, "rms_fermi_velocity_1e5_m_per_s": 4.74, "resistivity_times_mean_free_path_1e-16_ohm_m2": 17.0, "lowest_plasma_frequency_eV": 3.51, "highest_plasma_frequency_eV": 4.02, "resistivity_times_mean_free_path_along_best_axis_1e-16_ohm_m2": 16.0, "resistivity_times_mean_free_path_along_worst_axis_1e-16_ohm_m2": 19.5}, "structure": {"origin_choice": 2, "cell": {"a": 10.834, "c": 6.818}, "sites": [["Sr", "4a", 0, 0.75, 0.125], ["Pd", "4b", 0, 0.25, 0.375], ["Pd", "32i", 0.1236, 0.0516, 0.1843], ["Ga", "8d", 0, 0, 0.5]], "relaxed_in": "r²SCAN", "starting_structure": "a guess, made by putting other elements into another crystal's structure, and relaxing or resizing it with learned potentials"}, "ground_state": {"method": "r²SCAN", "program": "dft", "energy_above_hull_meV_per_atom": 0, "magnetic_order": "none"}, "notes_on_the_results": {"notes": ["The plasma frequency is 4.02 eV in the ab plane and 3.51 along c, with a root mean square of 3.86. On their own k-mesh, these sums have 0.42 states per eV and atom at the Fermi level.", "The resistivity times λ is 16.0 × 10⁻¹⁶ Ω m² in the ab plane and 19.5 along c, with a harmonic mean of 17.0."]}, "run_times": {"this_property": ["r²SCAN single point with band energies, 18 runs (24 atoms, 108 k-points): from 25 s (bands at 29 k-points) to 2.5 min (bands at 351 k-points) on 16 vCPUs, summing to 29 min.", "BoltzTraP2, band interpolation and Boltzmann transport, 6 runs (24 atoms, 13 bands): from 4 s (29 irreducible k-points) to 51 s (2,615 irreducible k-points) on 4 vCPUs (Intel Xeon), summing to 80 s.", "Together these used 7.8 vCPU-hours."]}}